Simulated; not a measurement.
{"series": "In clusters on bare C54-TiSi₂(001)", "what_changes": "the number of atoms", "about": "These values are gathered from the members' own records, and the series may have further members that aren't given here. A pair of members is compared in the methods that have both. The methods disagree on it if two put it in opposite orders, each by more than any stated margin, and it's otherwise too close to tell if one is within that margin. Signs are counted likewise. A percentage is null where the mean size is within the margin. Agreement between methods doesn't show that they're right.", "quantities": [{"quantity": "heaped less flat, for the whole cluster (positive if flat is lower), in eV", "methods_and_checks": ["Slab DFT in our DFT code, on the lowest flat and heaped clusters that a search with learned potentials and DFT found. Each semilocal method relaxed those, and any hybrid's or VASP's values are single points. A positive binding is a gain. One that breaks or much stretches a bond of the slab counts as reacted, and is used only where no other was found, or where most clusters react. A cluster is heaped if an atom sits on top of others, or stands over 1.2 Å above one and clearly further from the slab, so an upright one counts. Any other is called flat, and can be tilted, puckered or even three-dimensional. Either may be a saddle. This method missed our own marks against measurements. In r²SCAN+rVV10, dimers' binding on metals had a median error of 47% (0.09 eV; always guessing the measured median gives 34%), too strong in 6 of 14, with the right sign in 10 of 11 changes over 0.1 eV. Lone atoms' binding, nearly all on metals, had a median error of 26% (0.53 eV; always guessing the measured median gives 15%), too strong in 21 of 26, with the right sign in 48 of 62 changes over 0.1 eV. Whether the flat cluster of six is the lower gave the observed wetting in 50 of 59 pairs, and wrongly said 'wets' in 9 and 'does not wet' in 0, while guessing that metals alone are wetted gets 50. No nitride, silica or passivated face was among these. The search can miss a form's lowest cluster, and the slab, its mesh or a sheet's cell can be too small. A search of twice the effort from another seed, on 25 random pairs whose surface mostly stays intact, ended over 0.1 eV lower for 8 of 129 structures and as much higher for 1 (by at most 1.2 eV, or 11% of that one's binding against free atoms). It found 6 forms that the first hadn't, and missed 3. With a denser mesh (and a metal one layer thicker) or a wider sheet, the binding per atom of 12 clusters of four against free atoms moved by at most 0.09 eV (2%). Heaped less flat moved by at most 0.11 eV (10% of its mean size), but for one case whose new search missed the lowest heap, by 2.0 eV."], "members": [{"member": "2 atoms", "note": "Its own record lists doubts.", "r²SCAN+rVV10": 1.84, "RPBE": 1.36, "PBEsol": 1.83}, {"member": "4 atoms", "note": "Its own record lists doubts.", "r²SCAN+rVV10": 0.77, "RPBE": 0.61, "PBEsol": 0.77}, {"member": "5 atoms", "note": "Its own record lists doubts.", "r²SCAN+rVV10": 0.33, "RPBE": 0.27, "PBEsol": 0.29}, {"member": "6 atoms", "note": "Its own record lists doubts.", "r²SCAN+rVV10": -0.02, "RPBE": -0.05, "PBEsol": -0.04}], "agreement": {"margin": 0.05, "all methods": {"on_each_member's_sign": {"agree": 3, "disagree": 0, "too_close_to_tell": 1}, "on_each_pair's_order": {"agree": 6, "disagree": 0}}, "RPBE against r²SCAN+rVV10": {"on_each_member's_sign": {"agree": 3, "disagree": 0, "too_close_to_tell": 1}, "on_each_pair's_order": {"agree": 6, "disagree": 0}, "mean_difference": -0.182, "mean_absolute_difference_as_percent_of_the_mean_size": 24.7, "mean_absolute_difference_in_changes_between_members_as_percent_of_their_mean_size": 24.1}, "PBEsol against r²SCAN+rVV10": {"on_each_member's_sign": {"agree": 3, "disagree": 0, "too_close_to_tell": 1}, "on_each_pair's_order": {"agree": 6, "disagree": 0}, "mean_difference": -0.0175, "mean_absolute_difference_as_percent_of_the_mean_size": 2.4, "mean_absolute_difference_in_changes_between_members_as_percent_of_their_mean_size": 2.2}}}, {"quantity": "binding of the last atom, against a lone adatom, in eV", "methods_and_checks": ["Slab DFT in our DFT code, on the lowest flat and heaped clusters that a search with learned potentials and DFT found. Each semilocal method relaxed those, and any hybrid's or VASP's values are single points. A positive binding is a gain. One that breaks or much stretches a bond of the slab counts as reacted, and is used only where no other was found, or where most clusters react. A cluster is heaped if an atom sits on top of others, or stands over 1.2 Å above one and clearly further from the slab, so an upright one counts. Any other is called flat, and can be tilted, puckered or even three-dimensional. Either may be a saddle. This method missed our own marks against measurements. In r²SCAN+rVV10, dimers' binding on metals had a median error of 47% (0.09 eV; always guessing the measured median gives 34%), too strong in 6 of 14, with the right sign in 10 of 11 changes over 0.1 eV. Lone atoms' binding, nearly all on metals, had a median error of 26% (0.53 eV; always guessing the measured median gives 15%), too strong in 21 of 26, with the right sign in 48 of 62 changes over 0.1 eV. Whether the flat cluster of six is the lower gave the observed wetting in 50 of 59 pairs, and wrongly said 'wets' in 9 and 'does not wet' in 0, while guessing that metals alone are wetted gets 50. No nitride, silica or passivated face was among these. The search can miss a form's lowest cluster, and the slab, its mesh or a sheet's cell can be too small. A search of twice the effort from another seed, on 25 random pairs whose surface mostly stays intact, ended over 0.1 eV lower for 8 of 129 structures and as much higher for 1 (by at most 1.2 eV, or 11% of that one's binding against free atoms). It found 6 forms that the first hadn't, and missed 3. With a denser mesh (and a metal one layer thicker) or a wider sheet, the binding per atom of 12 clusters of four against free atoms moved by at most 0.09 eV (2%). Heaped less flat moved by at most 0.11 eV (10% of its mean size), but for one case whose new search missed the lowest heap, by 2.0 eV."], "members": [{"member": "2 atoms", "note": "Its own record lists doubts.", "r²SCAN+rVV10": 0.49, "RPBE": 0.37, "PBEsol": 0.49}, {"member": "3 atoms", "note": "Its own record lists doubts.", "r²SCAN+rVV10": 0.1, "RPBE": -0.02, "PBEsol": 0.14}, {"member": "4 atoms", "note": "Its own record lists doubts.", "r²SCAN+rVV10": 0.39, "RPBE": 0.3, "PBEsol": 0.4}, {"member": "5 atoms", "note": "Its own record lists doubts.", "r²SCAN+rVV10": 0.36, "RPBE": 0.22, "PBEsol": 0.3}, {"member": "6 atoms", "note": "Its own record lists doubts.", "r²SCAN+rVV10": 0.46, "RPBE": 0.35, "PBEsol": 0.53}], "agreement": {"margin": 0.05, "all methods": {"on_each_member's_sign": {"agree": 4, "disagree": 0, "too_close_to_tell": 1}, "on_each_pair's_order": {"agree": 7, "disagree": 0, "too_close_to_tell": 3}}, "RPBE against r²SCAN+rVV10": {"on_each_member's_sign": {"agree": 4, "disagree": 0, "too_close_to_tell": 1}, "on_each_pair's_order": {"agree": 7, "disagree": 0, "too_close_to_tell": 3}, "mean_difference": -0.116, "mean_absolute_difference_as_percent_of_the_mean_size": 32.2, "mean_absolute_difference_in_changes_between_members_as_percent_of_their_mean_size": 12.5}, "PBEsol against r²SCAN+rVV10": {"on_each_member's_sign": {"agree": 5, "disagree": 0}, "on_each_pair's_order": {"agree": 8, "disagree": 0, "too_close_to_tell": 2}, "mean_difference": 0.012, "mean_absolute_difference_as_percent_of_the_mean_size": 10.0, "mean_absolute_difference_in_changes_between_members_as_percent_of_their_mean_size": 34.1}}}]}